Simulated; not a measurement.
{"material": "Fd-3m MgSc₂S₄(110) on Pn-3m Cu₂O(110)", "family": "junctions of semiconductors and insulators", "design": {"substrate": "Cu2O", "film": "MgSc2S4", "fit": 1}, "method": "One abrupt interface between two stoichiometric slabs in vacuum, at 0 K, with the film strained to the substrate. Indices are on the axes of each space group's standard setting. Each crystal was relaxed beforehand in r²SCAN+rVV10 in VASP. The learned potential PET-MAD ranked its faces and endings, and with D3 chose the arrangement, and but for magnetic metals and some other magnets set the film's thinning and inner displacements and each slab's far face, which DFT holds as they are. r²SCAN+rVV10 in our DFT code (PAW, 480 eV, dipole correction) relaxed up to 6 Å on each side of the interface, and the same atoms of each slab alone, for up to three pairs of endings. The values are those of the pair with the highest work of separation less the cost of its two cuts, which is the potential's less what the bare slabs gain in DFT. Band edges are those of the unstrained bulk crystals in HSE06, plus any spin–orbit shift from r²SCAN in VASP, lined up by the atoms' potentials in each slab's middle, and followed to the interface along any field there.", "check_against_measurements": {"summary": "The valence offsets were compared with published measurements on 103 pairs, whatever face was measured, and the conduction offsets on 40, many of them derived from measured gaps. They were 0.91 and 0.93 eV off (root mean square). Half of the valence offsets were within 0.38 eV, but 19 missed by over 1 eV, and the worst by 3.9 eV. Sorted afterwards, those with a face that is said to be made neutral by a partly filled plane, or with a warning of a field, did no better than predicting no change, and those with a gap of over 6 eV were about 1.2 eV off. The work and the dipole are unchecked. About a fifth of the library was added after this comparison: most of its magnets, ordered alloys and semimetals, every crystal of over 24 atoms, and those with Pr, Nd or a noble gas.", "properties": {"valence offset": {"bar": "missed, with a mean error in a change of 0.92 eV, against a bar of 0.35 and 1.76 for predicting no change", "least_change_taken_as_resolved": "0.95 eV"}, "conduction offset": {"bar": "missed, with a mean error in a change of 0.70 eV, against a bar of 0.35 and 1.42 for predicting no change", "least_change_taken_as_resolved": "0.95 eV"}}}, "known_limit": "Our DFT code often warns that a k-mesh, which is shifted off Γ, lacks the crystal's symmetry. For 107 bulk crystals with that warning, the HSE06 gaps were within 0.1 eV of VASP's. Its effect on the slabs is untested.", "warnings": ["Nothing tests how far the two crystals would react in time, or whether this interface could be grown. Other faces, endings or oxygen contents can give very different values."], "caution": "Some of these results are doubtful; see the notes after them.", "substrate": {"formula": "Cu2O", "space_group": "Pn-3m", "lattice_lengths_A": [4.24, 4.24, 4.24], "face": "(110)", "cells_in_the_ending": 1, "outer_planes_before_relaxing": "Cu, Cu₂O₂ at 1.5 Å, Cu₂ at 3.0 Å (the cut goes through a plane of Cu₂, and leaves it partly filled, with Cu)", "on_the_relaxed_bare_face": "each element's outermost atom lies at a depth of 0.0 Å for Cu and 0.2 Å for O", "hse06_gap_eV": 1.95, "r2scan_rvv10_gap_without_spin_orbit_coupling_eV": 0.79, "spin_orbit_coupling_included": true, "bare_ionisation_energy_eV": 5.3, "bare_electron_affinity_eV": 3.35}, "film": {"formula": "MgSc2S4", "space_group": "Fd-3m", "lattice_lengths_A": [10.634, 10.634, 10.634], "face": "(110)", "cells_in_the_ending": 1, "outer_planes_before_relaxing": "ScS₂, Mg₂Sc₂S₄ at 2.0 Å (the cut goes through a plane of Sc₂S₄, and leaves it partly filled, with ScS₂)", "on_the_relaxed_bare_face": "each element's outermost atom lies at a depth of 0.0 Å for S, 0.4 Å for Sc and 1.6 Å for Mg", "note": "The lattice lengths are the unstrained crystal's, and the bare levels the strained film's.", "hse06_gap_eV": 2.61, "r2scan_rvv10_gap_without_spin_orbit_coupling_eV": 1.96, "spin_orbit_coupling_included": false, "bare_ionisation_energy_eV": 6.31, "bare_electron_affinity_eV": 3.7}, "fit": "1 cell of MgSc₂S₄(110) on 3 of Cu₂O(110), with [1-10] along [1-11], in 76.3 Å² and 214 atoms; the film is strained by −2.3% and −2.3% in the plane and +2.1% along its normal", "values": {"valence_offset_eV": -1.11, "conduction_offset_eV": -0.46, "work_of_separation_J_per_m2": 1.29, "shortest_distance_across_A": 1.99, "interface_dipole_eV": -0.11, "alignment": "staggered (type II), with the lower conduction edge in MgSc₂S₄ and the higher valence edge in Cu₂O"}, "standard_errors": {}, "definitions": {"valence_offset_eV": "The film's valence edge less the substrate's.", "conduction_offset_eV": "The film's conduction edge less the substrate's.", "work_of_separation_J_per_m2": "The energy to part the interface into two relaxed slabs, with the film still strained.", "shortest_distance_across_A": "The shortest distance between an atom of the substrate and one of the film.", "interface_dipole_eV": "How far joining raises the film's levels against the substrate's, from where a common vacuum level puts them."}, "search": ["the learned potential PET-MAD, with D3's dispersion, relaxed 32 placings, and has a work of separation of 1.39 J/m² for this one", "Cu₂O ends, before relaxing and in one cell of its face, in Cu, Cu₂O₂ at 1.5 Å, Cu₂ at 3.0 Å (the cut goes through a plane of Cu₂, and leaves it partly filled, with Cu)", "MgSc₂S₄ ends, before relaxing and in one cell of its face, in ScS₂, Mg₂Sc₂S₄ at 2.0 Å (the cut goes through a plane of Sc₂S₄, and leaves it partly filled, with ScS₂)"], "other_endings": [], "bonding": "shortest distance across 1.99 Å (Sc–O, the film's atom first); contacts within 1.17 times their covalent radii and 0.7 Å of both atoms' shortest: Sc–O 2.6 per nm² at 1.99–2.04 Å, S–Cu 9.2 per nm² at 2.18–2.61 Å, Mg–Cu 1.3 per nm² at 2.70 Å, Sc–Cu 1.3 per nm² at 2.73 Å", "structure": {"cell_A": [[4.24, 5.996, 0.0], [-8.48, 5.996, 0.0], [0.0, 0.0, 56.0]], "symbols": "Cu Cu Cu O O Cu Cu Cu Cu O O Cu Cu Cu Cu O O Cu Cu Cu Cu O O Cu Cu Cu Cu O O Cu Cu Cu Cu O O Cu Cu Cu Cu O O Cu Cu Cu Cu O O Cu Cu Cu Cu O O Cu Cu Cu Cu O O Cu Cu Cu Cu O O Cu Cu Cu Cu O O Cu Cu Cu Cu O O Cu Cu Cu Cu O O Cu Cu Cu Cu O O Cu Cu Cu Cu O O Cu Cu Cu Cu O O Cu Cu Cu Cu O O Cu Cu Cu Cu O O Cu Cu Cu Cu O O Cu Cu Cu Cu O O Cu Cu Cu Cu O O Cu Cu Cu Cu O O Cu Cu Cu Cu O O Cu S Sc S Mg Mg Sc Sc S S S S S S Sc Sc S S Mg Mg Sc Sc S S S S S S Sc Sc S S Mg Mg Sc Sc S S S S S S Sc Sc S S Mg Mg Sc Sc S S S S S S Sc Sc S S Mg Mg Sc Sc S S S S S Sc S", "substrate_atoms": 144, "positions_from_the_learned_potential_A": [[-2.42, 9.0, 6.75], [-5.12, 4.6, 7.57], [-0.88, 7.41, 7.56], [-4.19, 9.0, 7.41], [-1.99, 6.0, 7.44], [-3.1, 6.0, 8.88], [-3.32, 8.99, 9.07], [-1.0, 7.51, 10.43], [-5.24, 4.49, 10.42], [-4.19, 6.0, 10.38], [-2.09, 9.0, 10.45], [-3.18, 8.99, 11.9], [-3.18, 6.0, 11.9], [-5.3, 4.5, 13.4], [-1.06, 7.49, 13.4], [-4.24, 8.99, 13.4], [-2.12, 6.0, 13.4], [-3.18, 6.0, 14.9], [-3.18, 8.99, 14.9], [-1.06, 7.49, 16.4], [-5.3, 4.5, 16.4], [-4.24, 6.0, 16.4], [-2.12, 8.99, 16.4], [-3.18, 8.99, 17.9], [-3.18, 6.0, 17.9], [-5.3, 4.5, 19.4], [-1.06, 7.49, 19.4], [-4.24, 8.99, 19.4], [-2.12, 6.0, 19.4], [-3.18, 6.0, 20.9], [-3.18, 8.99, 20.9], [-1.06, 7.49, 22.4], [-5.3, 4.5, 22.4], [-4.24, 6.0, 22.4], [-2.12, 8.99, 22.4], [-3.18, 8.99, 23.9], [-3.18, 6.0, 23.9], [-5.29, 4.41, 25.3], [-1.05, 7.5, 25.3], [-4.34, 8.98, 25.31], [-2.08, 6.0, 25.34], [-3.24, 5.6, 26.72], [-3.63, 9.14, 26.99], [-1.92, 7.69, 28.37], [-5.91, 4.22, 28.38], [-4.28, 4.97, 28.12], [-3.16, 9.22, 28.77], [-7.21, 6.46, 29.52], [1.82, 3.0, 6.75], [-5.12, 10.59, 7.57], [-5.12, 7.41, 7.56], [0.05, 3.0, 7.41], [-6.23, 6.0, 7.44], [-7.34, 6.0, 8.88], [0.92, 3.0, 9.07], [-5.24, 7.51, 10.43], [-5.24, 10.48, 10.42], [-8.43, 6.0, 10.38], [-6.33, 9.0, 10.45], [1.06, 3.0, 11.9], [-7.42, 6.0, 11.9], [3.18, 4.5, 13.4], [-5.3, 7.49, 13.4], [-0.0, 3.0, 13.4], [-6.36, 6.0, 13.4], [-7.42, 6.0, 14.9], [1.06, 3.0, 14.9], [-5.3, 7.49, 16.4], [3.18, 4.5, 16.4], [0.0, 0.0, 16.4], [2.12, 3.0, 16.4], [1.06, 3.0, 17.9], [-7.42, 6.0, 17.9], [3.18, 4.5, 19.4], [-5.3, 7.49, 19.4], [-0.0, 3.0, 19.4], [-6.36, 6.0, 19.4], [-7.42, 6.0, 20.9], [1.06, 3.0, 20.9], [-5.3, 7.49, 22.4], [3.18, 4.5, 22.4], [0.0, 0.0, 22.4], [2.12, 3.0, 22.4], [1.06, 3.0, 23.9], [-7.42, 6.0, 23.9], [3.11, 4.52, 25.43], [-5.28, 7.39, 25.29], [0.17, 3.06, 25.5], [-6.36, 5.9, 25.36], [-7.51, 5.91, 26.81], [1.35, 2.81, 26.94], [-5.16, 6.63, 27.94], [2.59, 4.79, 28.04], [-0.1, 0.08, 28.28], [-6.0, 8.27, 28.3], [0.85, 6.15, 29.43], [-2.42, 3.0, 6.75], [-0.88, 4.6, 7.57], [-0.88, 1.41, 7.56], [-4.19, 3.0, 7.41], [2.24, 6.0, 7.44], [1.14, 6.0, 8.88], [-3.32, 3.0, 9.07], [-1.0, 1.52, 10.43], [-1.0, 4.49, 10.42], [0.05, 6.0, 10.38], [-2.09, 3.0, 10.45], [-3.18, 3.0, 11.9], [1.06, 6.0, 11.9], [-1.06, 4.5, 13.4], [-1.06, 1.5, 13.4], [-4.24, 3.0, 13.4], [2.12, 6.0, 13.4], [1.06, 6.0, 14.9], [-3.18, 3.0, 14.9], [-1.06, 1.5, 16.4], [-1.06, 4.5, 16.4], [-0.0, 6.0, 16.4], [-2.12, 3.0, 16.4], [-3.18, 3.0, 17.9], [1.06, 6.0, 17.9], [-1.06, 4.5, 19.4], [-1.06, 1.5, 19.4], [-4.24, 3.0, 19.4], [2.12, 6.0, 19.4], [1.06, 6.0, 20.9], [-3.18, 3.0, 20.9], [-1.06, 1.5, 22.4], [-1.06, 4.5, 22.4], [-0.0, 6.0, 22.4], [-2.12, 3.0, 22.4], [-3.18, 3.0, 23.9], [1.06, 6.0, 23.9], [-0.92, 4.54, 25.37], [-0.95, 1.58, 25.42], [0.06, 8.95, 25.42], [2.15, 6.1, 25.38], [0.93, 6.36, 26.75], [-2.88, 3.02, 26.74], [-0.98, 1.67, 28.19], [-0.95, 4.87, 27.99], [-0.37, 6.64, 28.05], [-1.84, 3.28, 28.24], [-3.0, 4.3, 29.58], [1.24, 3.51, 49.25], [-5.42, 8.2, 48.65], [-3.35, 6.73, 48.85], [0.05, 4.33, 47.34], [-4.29, 11.89, 46.88], [-4.05, 5.16, 46.99], [-2.1, 7.91, 46.99], [-4.18, 9.54, 47.02], [0.01, 6.75, 47.09], [-6.28, 6.58, 47.02], [-2.24, 3.56, 47.09], [-3.29, 6.69, 45.21], [-1.06, 9.61, 45.38], [1.02, 8.14, 45.25], [-5.39, 8.17, 45.1], [1.05, 3.62, 45.06], [3.09, 6.68, 45.0], [-2.12, 10.35, 43.25], [-2.18, 5.91, 43.25], [2.1, 5.13, 43.25], [-0.03, 2.14, 43.25], [-2.18, 3.52, 43.25], [-6.36, 6.75, 43.25], [0.09, 6.7, 43.25], [-4.38, 9.56, 43.25], [3.11, 6.66, 41.46], [1.08, 3.61, 41.45], [-5.33, 8.13, 41.32], [1.03, 8.13, 41.33], [-1.04, 9.6, 41.2], [-3.25, 6.66, 41.2], [0.0, 4.35, 39.41], [4.18, 5.91, 39.41], [-4.26, 5.13, 39.41], [-2.15, 8.14, 39.41], [-4.3, 9.51, 39.41], [-0.0, 6.75, 39.41], [-6.27, 6.7, 39.41], [-2.26, 3.56, 39.41], [-3.25, 6.66, 37.62], [-1.04, 9.6, 37.61], [1.03, 8.13, 37.49], [-5.33, 8.13, 37.49], [1.08, 3.61, 37.37], [3.11, 6.66, 37.36], [-2.1, 10.34, 35.58], [-2.08, 5.85, 35.71], [2.09, 5.15, 35.59], [-0.02, 2.13, 35.6], [-2.14, 3.48, 35.56], [-6.36, 6.75, 35.56], [0.12, 6.75, 35.49], [-4.38, 9.55, 35.59], [3.17, 6.65, 33.79], [1.06, 3.62, 33.79], [-5.37, 8.18, 33.7], [1.17, 8.16, 33.54], [-0.92, 9.62, 33.56], [-3.34, 6.57, 33.75], [0.09, 4.53, 31.76], [4.02, 5.81, 31.71], [-4.19, 5.21, 31.88], [-2.07, 7.89, 32.14], [-3.92, 9.5, 32.09], [0.11, 6.94, 31.6], [-6.31, 6.77, 31.48], [-2.19, 3.64, 31.59], [-3.07, 6.67, 30.21], [-4.79, 8.61, 29.85], [2.18, 4.69, 30.34]], "relaxed_positions_A": [[-2.42, 9.0, 6.75], [-5.12, 4.6, 7.57], [-0.88, 7.41, 7.56], [-4.19, 9.0, 7.41], [-1.99, 6.0, 7.44], [-3.1, 6.0, 8.88], [-3.32, 8.99, 9.07], [-1.0, 7.51, 10.43], [-5.24, 4.49, 10.42], [-4.19, 6.0, 10.38], [-2.09, 9.0, 10.45], [-3.18, 8.99, 11.9], [-3.18, 6.0, 11.9], [-5.3, 4.5, 13.4], [-1.06, 7.49, 13.4], [-4.24, 8.99, 13.4], [-2.12, 6.0, 13.4], [-3.18, 6.0, 14.9], [-3.18, 8.99, 14.9], [-1.06, 7.49, 16.4], [-5.3, 4.5, 16.4], [-4.24, 6.0, 16.4], [-2.12, 8.99, 16.4], [-3.18, 8.99, 17.9], [-3.18, 6.0, 17.9], [-5.3, 4.5, 19.4], [-1.06, 7.49, 19.4], [-4.24, 8.99, 19.4], [-2.12, 6.0, 19.4], [-3.18, 6.0, 20.9], [-3.18, 8.99, 20.9], [-1.06, 7.49, 22.4], [-5.3, 4.5, 22.4], [-4.24, 6.0, 22.4], [-2.12, 8.99, 22.4], [-3.18, 8.99, 23.9], [-3.18, 6.0, 23.9], [-5.28, 4.4, 25.31], [-1.07, 7.51, 25.34], [-4.35, 8.98, 25.3], [-2.09, 6.0, 25.35], [-3.22, 5.59, 26.76], [-3.68, 9.15, 27.0], [-1.97, 7.65, 28.33], [-5.89, 4.16, 28.46], [-4.27, 4.93, 28.15], [-3.18, 9.22, 28.76], [-7.2, 6.56, 29.57], [1.82, 3.0, 6.75], [-5.12, 10.59, 7.57], [-5.12, 7.41, 7.56], [0.05, 3.0, 7.41], [-6.23, 6.0, 7.44], [-7.34, 6.0, 8.88], [0.92, 3.0, 9.07], [-5.24, 7.51, 10.43], [-5.24, 10.48, 10.42], [-8.43, 6.0, 10.38], [-6.33, 9.0, 10.45], [1.06, 3.0, 11.9], [-7.42, 6.0, 11.9], [3.18, 4.5, 13.4], [-5.3, 7.49, 13.4], [0.0, 3.0, 13.4], [-6.36, 6.0, 13.4], [-7.42, 6.0, 14.9], [1.06, 3.0, 14.9], [-5.3, 7.49, 16.4], [3.18, 4.5, 16.4], [0.0, 0.0, 16.4], [2.12, 3.0, 16.4], [1.06, 3.0, 17.9], [-7.42, 6.0, 17.9], [3.18, 4.5, 19.4], [-5.3, 7.49, 19.4], [0.0, 3.0, 19.4], [-6.36, 6.0, 19.4], [-7.42, 6.0, 20.9], [1.06, 3.0, 20.9], [-5.3, 7.49, 22.4], [3.18, 4.5, 22.4], [0.0, 0.0, 22.4], [2.12, 3.0, 22.4], [1.06, 3.0, 23.9], [-7.42, 6.0, 23.9], [3.11, 4.53, 25.44], [-5.29, 7.38, 25.31], [0.2, 3.07, 25.52], [-6.36, 5.88, 25.37], [-7.51, 5.93, 26.82], [1.36, 2.81, 26.98], [-5.18, 6.57, 27.98], [2.6, 4.85, 28.02], [-0.06, 0.09, 28.32], [-6.01, 8.21, 28.34], [0.85, 6.13, 29.38], [-2.42, 3.0, 6.75], [-0.88, 4.6, 7.57], [-0.88, 1.41, 7.56], [-4.19, 3.0, 7.41], [2.24, 6.0, 7.44], [1.14, 6.0, 8.88], [-3.32, 3.0, 9.07], [-1.0, 1.52, 10.43], [-1.0, 4.49, 10.42], [0.05, 6.0, 10.38], [-2.09, 3.0, 10.45], [-3.18, 3.0, 11.9], [1.06, 6.0, 11.9], [-1.06, 4.5, 13.4], [-1.06, 1.5, 13.4], [-4.24, 3.0, 13.4], [2.12, 6.0, 13.4], [1.06, 6.0, 14.9], [-3.18, 3.0, 14.9], [-1.06, 1.5, 16.4], [-1.06, 4.5, 16.4], [0.0, 6.0, 16.4], [-2.12, 3.0, 16.4], [-3.18, 3.0, 17.9], [1.06, 6.0, 17.9], [-1.06, 4.5, 19.4], [-1.06, 1.5, 19.4], [-4.24, 3.0, 19.4], [2.12, 6.0, 19.4], [1.06, 6.0, 20.9], [-3.18, 3.0, 20.9], [-1.06, 1.5, 22.4], [-1.06, 4.5, 22.4], [0.0, 6.0, 22.4], [-2.12, 3.0, 22.4], [-3.18, 3.0, 23.9], [1.06, 6.0, 23.9], [-0.92, 4.54, 25.38], [-0.93, 1.6, 25.42], [0.07, 8.95, 25.43], [2.17, 6.11, 25.36], [0.94, 6.33, 26.74], [-2.87, 3.01, 26.75], [-0.95, 1.67, 28.24], [-0.98, 4.87, 28.03], [-0.38, 6.64, 28.02], [-1.83, 3.26, 28.27], [-3.09, 4.16, 29.6], [1.24, 3.51, 49.27], [-5.42, 8.2, 48.67], [-3.35, 6.74, 48.87], [0.05, 4.34, 47.36], [-4.29, 11.89, 46.9], [-4.05, 5.17, 47.01], [-2.1, 7.92, 47.01], [-4.18, 9.55, 47.03], [0.01, 6.75, 47.11], [-6.28, 6.58, 47.04], [-2.24, 3.57, 47.11], [-3.29, 6.7, 45.23], [-1.06, 9.62, 45.4], [1.02, 8.15, 45.27], [-5.39, 8.18, 45.12], [1.05, 3.63, 45.08], [3.09, 6.68, 45.02], [-2.12, 10.36, 43.27], [-2.18, 5.92, 43.27], [2.1, 5.14, 43.27], [-0.03, 2.14, 43.27], [-2.18, 3.52, 43.27], [-6.36, 6.76, 43.27], [0.09, 6.7, 43.27], [-4.38, 9.57, 43.26], [3.11, 6.67, 41.48], [1.08, 3.61, 41.47], [-5.33, 8.13, 41.34], [1.03, 8.13, 41.35], [-1.04, 9.61, 41.22], [-3.25, 6.67, 41.22], [0.0, 4.36, 39.43], [4.18, 5.92, 39.43], [-4.26, 5.14, 39.43], [-2.15, 8.14, 39.43], [-4.3, 9.52, 39.43], [-0.0, 6.76, 39.43], [-6.27, 6.7, 39.43], [-2.26, 3.57, 39.43], [-3.25, 6.67, 37.64], [-1.04, 9.61, 37.63], [1.03, 8.13, 37.51], [-5.33, 8.13, 37.51], [1.08, 3.61, 37.39], [3.11, 6.67, 37.38], [-2.1, 10.35, 35.57], [-2.08, 5.86, 35.71], [2.09, 5.15, 35.59], [-0.02, 2.14, 35.61], [-2.15, 3.49, 35.58], [-6.35, 6.76, 35.58], [0.12, 6.76, 35.51], [-4.38, 9.56, 35.61], [3.18, 6.65, 33.8], [1.05, 3.63, 33.8], [-5.37, 8.18, 33.69], [1.17, 8.16, 33.52], [-0.91, 9.62, 33.58], [-3.35, 6.57, 33.76], [0.1, 4.52, 31.72], [3.98, 5.82, 31.67], [-4.21, 5.21, 31.86], [-2.07, 7.88, 32.14], [-3.91, 9.53, 32.12], [0.12, 6.93, 31.59], [-6.31, 6.79, 31.54], [-2.19, 3.64, 31.57], [-3.05, 6.69, 30.24], [-4.78, 8.59, 29.86], [2.18, 4.68, 30.33]], "largest_force_eV_per_A": 0.072}, "notes_on_the_results": {"warnings": ["Cu₂O's bare levels, and so the dipole, are those of its partly filled plane, and may be far from a real surface's. So may the line-up, where the crystals hardly bond.", "MgSc₂S₄'s bare levels, and so the dipole, are those of its partly filled plane, and may be far from a real surface's. So may the line-up, where the crystals hardly bond.", "The joined cell has rearranged, moving an atom of Cu in Cu₂O by 1.9 Å and an atom of S in MgSc₂S₄ by 1.7 Å, and another search could end elsewhere.", "The crystals have begun to react or mix, and the values include that. These atoms have lost at least half of their shortest bonds to their own crystal, and are bonded to the other: 1 Cu of Cu₂O (from O to S).", "Alone, the slab of Cu₂O has rearranged, moving an atom of Cu by 2.1 Å. Its bare levels are that slab's, and the work is measured against it.", "Alone, the slab of MgSc₂S₄ has rearranged, moving an atom of S by 1.5 Å, much as in the joined cell. Its bare levels are that slab's, and the work is measured against it."]}, "run_times": ["structure search with the learned potential PET-MAD and D3 (214 atoms): 637 s on 16 vCPUs (AMD EPYC).", "r²SCAN+rVV10 potentials and edges of a bulk crystal in our DFT code, 2 runs (6 to 14 atoms): 6 to 10 s each on 16 vCPUs (AMD EPYC).", "HSE06 band edges of a bulk crystal in our DFT code, 2 runs (6 to 14 atoms): 9 to 12 s each on 16 vCPUs (AMD EPYC).", "r²SCAN+rVV10 relaxation of a slab in our DFT code, 3 runs (70 to 214 atoms): 53 to 940 s each on 16 vCPUs (AMD EPYC).", "r²SCAN+rVV10 single point of a slab in our DFT code, 3 runs (70 to 214 atoms): 24 to 444 s each on 16 vCPUs (AMD EPYC)."]}